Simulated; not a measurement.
{"series": "Wet etching by F⁻, with 4 further water molecules: Ge(GeH₃)–GeH₃, with H or OH on the centre", "what_changes": "the number of OH groups on the centre", "about": "These values are gathered from the members' own records, and the series may have further members that aren't given here. A pair of members is compared in the methods that have both. The methods disagree on it if two put it in opposite orders, each by more than any stated margin, and it's otherwise too close to tell if one is within that margin. Signs are counted likewise. A percentage is null where the mean size is within the margin. Agreement between methods doesn't show that they're right.", "quantities": [{"quantity": "the free-energy barrier at 25 °C, in kJ/mol, as the largest rise from the separate reactants, their complex or an intermediate", "methods_and_checks": ["Each cluster is a free molecule, whose name gives the bond that breaks after a dash, or as atoms 1 and 2 of its SMILES, and one step's rate isn't a film's etch rate. The functionals' values are def2-TZVPD single points by PySCF 2.15.1, in SMD water unless another continuum is named, on B3LYP-D4's structures, which a learned potential proposed, and with B3LYP-D4's vibrations. Any CCSD(T) is Psi4 1.11's DLPNO, with MP2's correction to the basis limit and ωB97M-V's solvation. The separate reactants are the cluster alone, and the etchant with its waters, each at 1 mol/L but for water, which is pure. Every method's barrier is along the path whose top is the lowest found by ωB97M-V, though it may start from a minimum beside that path, and every method's highest free energy is on that same path, which needn't be the lowest by the other methods. These calculations missed their check against measurements. ωB97M-V's barriers are 13 kJ/mol (17%) off on average for molecules in water, and order 49 of 53 clearly different pairs rightly, but its differences are about as far off as the measured ones are large. Against films' etch rates it's 27 kJ/mol (30%) off for Si, Ge and their compounds, and 44 (54%) too low for metals' oxides. It orders only 24 of 35 clear pairs of films rightly, and wrongly makes nitride faster than silica in dilute HF, and Ge slower than Si in H₂O₂."], "members": [{"member": "GeH₂(GeH₃)–GeH₃", "note": "Direct.", "ωB97M-V": 171.4, "PBE0-D3(BJ)": 175.4, "r²SCAN-D4": 160.0, "LC-ωPBE-D3(BJ)": 185.5, "ωB97M-V in C-PCM": 157.1}, {"member": "Ge(GeH₃)(OH)₂–GeH₃", "note": "Associative.", "ωB97M-V": 127.7, "PBE0-D3(BJ)": 122.8, "r²SCAN-D4": 112.8, "LC-ωPBE-D3(BJ)": 144.1, "ωB97M-V in C-PCM": 107.6}], "agreement": {"margin": 4.0, "all methods": {"on_each_member's_sign": {"agree": 2, "disagree": 0}, "on_each_pair's_order": {"agree": 1, "disagree": 0}}, "PBE0-D3(BJ) against ωB97M-V": {"on_each_member's_sign": {"agree": 2, "disagree": 0}, "on_each_pair's_order": {"agree": 1, "disagree": 0}, "mean_difference": -0.45, "mean_absolute_difference_as_percent_of_the_mean_size": 3.0, "mean_absolute_difference_in_changes_between_members_as_percent_of_their_mean_size": 20.4}, "r²SCAN-D4 against ωB97M-V": {"on_each_member's_sign": {"agree": 2, "disagree": 0}, "on_each_pair's_order": {"agree": 1, "disagree": 0}, "mean_difference": -13.2, "mean_absolute_difference_as_percent_of_the_mean_size": 8.8, "mean_absolute_difference_in_changes_between_members_as_percent_of_their_mean_size": 8.0}, "LC-ωPBE-D3(BJ) against ωB97M-V": {"on_each_member's_sign": {"agree": 2, "disagree": 0}, "on_each_pair's_order": {"agree": 1, "disagree": 0}, "mean_difference": 15.2, "mean_absolute_difference_as_percent_of_the_mean_size": 10.2, "mean_absolute_difference_in_changes_between_members_as_percent_of_their_mean_size": 5.3}, "ωB97M-V in C-PCM against ωB97M-V": {"on_each_member's_sign": {"agree": 2, "disagree": 0}, "on_each_pair's_order": {"agree": 1, "disagree": 0}, "mean_difference": -17.2, "mean_absolute_difference_as_percent_of_the_mean_size": 11.5, "mean_absolute_difference_in_changes_between_members_as_percent_of_their_mean_size": 13.3}}}, {"quantity": "the path's highest free energy above the separate reactants at 25 °C, in kJ/mol", "methods_and_checks": ["Each cluster is a free molecule, whose name gives the bond that breaks after a dash, or as atoms 1 and 2 of its SMILES, and one step's rate isn't a film's etch rate. The functionals' values are def2-TZVPD single points by PySCF 2.15.1, in SMD water unless another continuum is named, on B3LYP-D4's structures, which a learned potential proposed, and with B3LYP-D4's vibrations. Any CCSD(T) is Psi4 1.11's DLPNO, with MP2's correction to the basis limit and ωB97M-V's solvation. The separate reactants are the cluster alone, and the etchant with its waters, each at 1 mol/L but for water, which is pure. Every method's barrier is along the path whose top is the lowest found by ωB97M-V, though it may start from a minimum beside that path, and every method's highest free energy is on that same path, which needn't be the lowest by the other methods. These calculations missed their check against measurements. ωB97M-V's barriers are 13 kJ/mol (17%) off on average for molecules in water, and order 49 of 53 clearly different pairs rightly, but its differences are about as far off as the measured ones are large. Against films' etch rates it's 27 kJ/mol (30%) off for Si, Ge and their compounds, and 44 (54%) too low for metals' oxides. It orders only 24 of 35 clear pairs of films rightly, and wrongly makes nitride faster than silica in dilute HF, and Ge slower than Si in H₂O₂."], "members": [{"member": "GeH₂(GeH₃)–GeH₃", "ωB97M-V": 171.4, "PBE0-D3(BJ)": 175.4, "r²SCAN-D4": 160.0, "LC-ωPBE-D3(BJ)": 185.5, "ωB97M-V in C-PCM": 157.1}, {"member": "Ge(GeH₃)(OH)₂–GeH₃", "ωB97M-V": 127.7, "PBE0-D3(BJ)": 122.8, "r²SCAN-D4": 112.8, "LC-ωPBE-D3(BJ)": 144.1, "ωB97M-V in C-PCM": 107.6}], "agreement": {"margin": 4.0, "all methods": {"on_each_member's_sign": {"agree": 2, "disagree": 0}, "on_each_pair's_order": {"agree": 1, "disagree": 0}}, "PBE0-D3(BJ) against ωB97M-V": {"on_each_member's_sign": {"agree": 2, "disagree": 0}, "on_each_pair's_order": {"agree": 1, "disagree": 0}, "mean_difference": -0.45, "mean_absolute_difference_as_percent_of_the_mean_size": 3.0, "mean_absolute_difference_in_changes_between_members_as_percent_of_their_mean_size": 20.4}, "r²SCAN-D4 against ωB97M-V": {"on_each_member's_sign": {"agree": 2, "disagree": 0}, "on_each_pair's_order": {"agree": 1, "disagree": 0}, "mean_difference": -13.2, "mean_absolute_difference_as_percent_of_the_mean_size": 8.8, "mean_absolute_difference_in_changes_between_members_as_percent_of_their_mean_size": 8.0}, "LC-ωPBE-D3(BJ) against ωB97M-V": {"on_each_member's_sign": {"agree": 2, "disagree": 0}, "on_each_pair's_order": {"agree": 1, "disagree": 0}, "mean_difference": 15.2, "mean_absolute_difference_as_percent_of_the_mean_size": 10.2, "mean_absolute_difference_in_changes_between_members_as_percent_of_their_mean_size": 5.3}, "ωB97M-V in C-PCM against ωB97M-V": {"on_each_member's_sign": {"agree": 2, "disagree": 0}, "on_each_pair's_order": {"agree": 1, "disagree": 0}, "mean_difference": -17.2, "mean_absolute_difference_as_percent_of_the_mean_size": 11.5, "mean_absolute_difference_in_changes_between_members_as_percent_of_their_mean_size": 13.3}}}]}